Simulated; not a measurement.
{"formula": "GePO3F", "space_group": "P2_1/c", "property": "orbital make-up of the electronic states", "method": {"name": "r²SCAN+rVV10, with Löwdin's projections of the states", "program": "our DFT code", "known_error": "In our tests on 61 crystals, our DFT code and VASP agreed within 0.05 eV on a centre and 1 point on a share nine times in ten, but another choice of orbitals often changes a share by 10 to 60% of itself, and typically moves a centre by 0.1 eV, or by 0.3 for an early metal's d and 0.7 for a metal's p."}, "notes": ["Our DFT code projects the states on free atoms' orbitals, made orthogonal by Löwdin's method, and our own script averages over energy, so counts and shares are approximate.", "A shell's centre is the mean energy of the middle 80% of its filled states, over all its element's atoms, and its marks are the means around their 10% and 90% points. Its count includes its share of the bonds, so a formally empty shell has one too.", "What a shell has below the lowest energy that is counted, as in the 2s bands of N, O and F, is left out, so its count can be short.", "Energies are from the valence-band top, and states are counted down to −12 eV, or −17 for Ge 4s. A shell may have gaps between its marks, so its centre is a mean and needn't be a level. Weight in a distant band can pull a mark far out, and the centre too.", "The shares of the highest filled and the lowest empty state are means over any states that are degenerate with them. Those within 0.3 eV can differ, since a flatter band nearby can outweigh that state.", "The rest of the states lies in shells that aren't named, such as most elements' outer s, or in no orbital, as between the atoms.", "The remaining notes are on the crystal's structure and ground state.", "The gap in r²SCAN+rVV10 is typically 20 to 30% too narrow, by our tests."], "structure": {"cell": {"a": 4.5, "b": 12.411, "c": 6.158, "beta": 100.85}, "sites": [["Ge", "4e", -0.0003, 0.133, 0.2981], ["P", "4e", 0.4044, 0.6485, 0.8403], ["O", "4e", 0.2135, 0.7317, 0.6985], ["O", "4e", 0.2344, 0.5812, 0.9838], ["O", "4e", 0.2976, 0.1944, 0.5375], ["F", "4e", 0.4883, 0.5675, 0.6695]], "relaxed_in": "r²SCAN+rVV10", "starting_structure": "a guess, made by putting other elements into another crystal's structure, and relaxing or resizing it with learned potentials"}, "values": {"filled_shells": {"Ge 4s": {"electrons_per_atom": 1.7, "centre_eV": -3.91, "lower_mark_eV": -10.0, "upper_mark_eV": -0.3}, "Ge 4p": {"electrons_per_atom": 1.2, "centre_eV": -3.5, "lower_mark_eV": -7.9, "upper_mark_eV": -0.3}, "P 3p": {"electrons_per_atom": 1.0, "centre_eV": -6.37, "lower_mark_eV": -8.6, "upper_mark_eV": -3.3}, "O 2p": {"electrons_per_atom": 5.0, "centre_eV": -3.94, "lower_mark_eV": -8.1, "upper_mark_eV": -1.6}, "F 2p": {"electrons_per_atom": 5.5, "centre_eV": -5.92, "lower_mark_eV": -8.8, "upper_mark_eV": -3.8}}, "shares_within_0.3_eV_of_the_valence_band_top_percent": {"O 2p": 38, "Ge 4s": 37, "Ge 4p": 21, "F 2p": 1, "P 3p": 1, "the rest": 2}, "shares_within_0.3_eV_of_the_conduction_band_bottom_percent": {"Ge 4p": 74, "O 2p": 6, "P 3p": 3, "F 2p": 1, "the rest": 15}, "shares_of_the_highest_filled_state_percent": {"O 2p": 42, "Ge 4s": 36, "Ge 4p": 18, "P 3p": 2, "F 2p": 1, "the rest": 1}, "shares_of_the_lowest_empty_state_percent": {"Ge 4p": 74, "O 2p": 5, "P 3p": 3, "F 2p": 1, "the rest": 16}}, "ground_state": {"method": "r²SCAN+rVV10", "program": "our DFT code", "energy_above_hull_meV_per_atom": 0, "magnetic_order": "none"}, "run_times": {"this_property": ["Our DFT code, r²SCAN+rVV10 single point with density of states (24 atoms, 72 k-points, 585-point k-mesh for the density of states): 52 s on 16 vCPUs (AMD EPYC)."]}}